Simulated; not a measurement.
{"material": "P-3m1 GeSb₄Te₇(0001) on P2₁/c Ba₂TiO₄(001)", "family": "junctions of semiconductors and insulators", "design": {"substrate": "Ba2TiO4", "film": "GeSb4Te7", "fit": 1}, "method": "Our DFT code. r²SCAN+rVV10 with PAW at 480 eV and a dipole correction, on two stoichiometric slabs that meet at one interface, in vacuum. A metal's slab is about 12 Å thick, and another's about 18 to 22 Å, or less in the densest crystals. The learned potential PET-MAD, with D3, thins the strained film, relaxes each slab's far face, and searches the placings of a few stored endings. It moves a magnetic metal, and some other magnets, only as a whole, and those thin as a usual metal does. For up to three pairs of endings, DFT then relaxes up to 6 Å on each side of the interface, with the rest of the film rigid, and the same atoms of each slab alone. The values are those of the pair with the highest work of separation less the cost of its two cuts, which is the potential's less what the bare slabs gain in DFT. Band edges are the unstrained bulk crystals' in HSE06, plus spin–orbit shifts from r²SCAN in VASP where an element is as heavy as Cu (in a magnet, only with Se, Br, Te or I). They are lined up by the atoms' potentials in each slab's middle, and followed to the interface along any field there. Where a metal's carriers enter r²SCAN's own bands, they are read just behind the relaxed atoms. The crystals were relaxed once beforehand in VASP's r²SCAN+rVV10, and PET-MAD ranked their faces.", "check_against_measurements": {"summary": "The valence offsets were compared with published measurements on 103 pairs, whatever face was measured, and the conduction offsets on 40, many of them derived from measured gaps. They were 0.91 and 0.93 eV off (root mean square). Half of the valence offsets were within 0.38 eV, but 19 missed by over 1 eV, and the worst by 3.9 eV. Sorted afterwards, those with a face that is said to be made neutral by a partly filled plane, or with a warning of a field, did no better than predicting no change, and those with a gap of over 6 eV were about 1.2 eV off. The work and the dipole are unchecked. About a fifth of the library was added after this comparison: most of its magnets, ordered alloys and semimetals, every crystal of over 24 atoms, and those with Pr, Nd or a noble gas.", "properties": {"valence offset": {"bar": "missed, with a mean error in a change of 0.92 eV, against a bar of 0.35 and 1.76 for predicting no change", "least_change_taken_as_resolved": "0.95 eV"}, "conduction offset": {"bar": "missed, with a mean error in a change of 0.70 eV, against a bar of 0.35 and 1.42 for predicting no change", "least_change_taken_as_resolved": "0.95 eV"}}}, "no_result": "The band edges of bulk GeSb₄Te₇ couldn't be calculated, so no DFT was run on the interface. The electrons did not reach self-consistency.", "run_times": ["r²SCAN+rVV10 potentials and edges of a bulk crystal in our DFT code, 2 runs (12 to 28 atoms): 15 to 17 s each on 16 vCPUs (AMD EPYC).", "HSE06 band edges of a bulk crystal in our DFT code (28 atoms): 9 s on 60 vCPUs (AMD EPYC).", "HSE06 band edges of a bulk crystal in our DFT code (12 atoms): 36 s on 16 vCPUs (AMD EPYC).", "structure search with the learned potential PET-MAD and D3 (184 atoms): 370 s on 16 vCPUs (AMD EPYC)."]}